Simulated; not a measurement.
{"material": "P-31c Ti₃O(10-10) on Fm-3m TbN(100)", "family": "metals on semiconductors and insulators", "design": {"substrate": "TbN", "film": "Ti3O", "fit": 1}, "method": "One abrupt interface between two stoichiometric slabs in vacuum, at 0 K, with the film strained to the substrate. Each crystal was relaxed beforehand in r²SCAN+rVV10 in VASP. The learned potential PET-MAD ranked its faces and endings, and with D3 chose the arrangement, and but for a ferromagnet set the film's thinning and inner displacements and each slab's far face, which DFT holds as they are. r²SCAN+rVV10 in our DFT code (PAW, 480 eV, dipole correction) relaxed up to 6 Å on each side of the interface, and the same atoms of each slab alone, for up to three pairs of endings. The values are those of the pair with the highest work of separation less what its two cuts cost in the potential. Band edges are those of the unstrained bulk crystals in HSE06, plus any spin–orbit shift from r²SCAN in VASP, lined up by the atoms' potentials in each slab's middle, and followed to the interface along any field there.", "check_against_measurements": {"summary": "The barriers were compared with published measurements on 249 pairs, whatever face was measured and with a pair's two barriers related by its measured gap, and were 0.45 eV off for electrons and 0.53 for holes (root mean square), with the largest misses on wide gaps. Their differences between two substrates under one metal beat predicting none, though for electrons only narrowly without the gaps of over 5 eV, but those between two metals on one substrate didn't: they were 0.44 eV off against 0.38, though 70% of those measured at 0.2 eV or more had the right sign. The works were compared with those of 62 pairs, mostly from liquid drops on ceramics or glass and then raised by 28% (the median by which the solid metals' calculated surface energies exceed their liquids' measured surface tensions), and were 0.76 J/m² too high on average, most of all on nitrides, SiC and diamond, and their differences were worse than predicting none (1.04 against 0.54 J/m²). The dipole is unchecked. Where two metals' barriers were calculated to differ by 0.65 eV or more, the measured difference was typically a third of that, so a ranking of metals is the calculation's, and may not hold in real contacts. The 25 electron barriers that were calculated at 0.6 eV or less, with 1.5 eV or more for holes, were 0.5 eV too low on average. About a fifth of the library was added after this comparison: most of its magnets, ordered alloys and semimetals, every crystal of over 24 atoms, and those with Pr, Nd or a noble gas. Eleven electron barriers with those metals, seven of them Cr's, were then 0.77 eV off, or 0.43 without Cr on BN, which was 2.2 eV too low. Three more were stopped unfinished.", "properties": {"electron barrier": {"bar": "missed, with an error in a change of substrate of 0.63 eV, against a bar of 0.40 and 1.31 for predicting no change", "least_change_taken_as_resolved": "0.65 eV"}, "hole barrier": {"bar": "missed, with an error in a change of substrate of 0.80 eV, against a bar of 0.40 and 1.71 for predicting no change", "least_change_taken_as_resolved": "0.8 eV"}}, "failed": {"a barrier's change between two metals on one substrate": "an error of 0.44 eV, against a bar of 0.40 and 0.38 for predicting no change", "work of separation": "an error in a change of 1.04 J/m², against a bar of 0.45 and 0.54 for predicting no change"}}, "known_limit": "Against measurements of liquid metals on crystals with a gap, this method's works of separation did worse than predicting no change. They are those of ideal, clean faces, and can be many times the measured ones, above all on diamond, SiC and nitrides. Where our DFT code holds a lanthanide's 4f shell in the core, it uses pslibrary's PAW files with an added f projector. That projector was set by agreement with VASP, so a repeat in VASP isn't wholly independent.", "warnings": ["The 4f electrons of Tb are held in the core, as for a trivalent atom.", "Nothing tests whether the two crystals would react, or whether this interface could be grown. Other faces, endings or oxygen contents can give very different values."], "caution": "Some of these results are doubtful; see the notes after them.", "substrate": {"formula": "TbN", "space_group": "Fm-3m", "lattice_lengths_A": [4.916, 4.916, 4.916], "face": "(100)", "cells_in_the_ending": 1, "outer_planes_before_relaxing": "TbN, TbN at 2.5 Å", "hse06_gap_eV": 0.73, "spin_orbit_coupling_included": true, "bare_ionisation_energy_eV": 3.82, "bare_electron_affinity_eV": 3.09}, "film": {"formula": "Ti3O", "space_group": "P-31c", "lattice_lengths_A": [5.127, 5.127, 9.462], "face": "(10-10)", "cells_in_the_ending": 1, "outer_planes_before_relaxing": "Ti₄O, Ti₄O₂ at 1.5 Å, Ti₄O at 3.0 Å", "bare_work_function_eV": 3.24}, "fit": "1 cell of Ti₃O(10-10) on 4 of TbN(100), with [1-210] along [001], in 48.3 Å² and 120 atoms; the film is strained by +3.9% and −4.1% in the plane and +0.7% along its normal", "values": {"electron_barrier_eV": -0.25, "hole_barrier_eV": 0.98, "work_of_separation_J_per_m2": 3.71, "shortest_distance_across_A": 1.97, "interface_dipole_eV": 0.39}, "standard_errors": {"electron_barrier_eV": 0.25, "hole_barrier_eV": 0.25}, "definitions": {"electron_barrier_eV": "The substrate's conduction edge less the Fermi level.", "hole_barrier_eV": "The Fermi level less the substrate's valence edge.", "work_of_separation_J_per_m2": "The energy to part the interface into two relaxed slabs, with the film still strained.", "shortest_distance_across_A": "The shortest distance between an atom of the substrate and one of the film.", "interface_dipole_eV": "How far joining raises the film's levels against the substrate's, from where a common vacuum level puts them.", "standard_errors": "Rough allowances for tied endings, a field in a slab or charge in r²SCAN's bands. They aren't statistical, and leave out the method's own error."}, "search": ["the learned potential PET-MAD, with D3's dispersion, relaxed 32 placings, and has a work of separation of 3.75 J/m² for this one", "TbN ends, before relaxing and in one cell of its face, in TbN, TbN at 2.5 Å", "Ti₃O ends, before relaxing and in one cell of its face, in Ti₄O, Ti₄O₂ at 1.5 Å, Ti₄O at 3.0 Å", "the potential has no spin, and was given Y in place of Tb"], "other_endings": [], "bonding": "shortest distance across 1.97 Å (Ti–N, the film's atom first); contacts within 1.17 times their covalent radii and 0.7 Å of both atoms' shortest: Ti–N 8.3 per nm² at 1.97–2.01 Å, O–Tb 4.1 per nm² at 2.76 Å, Ti–Tb 8.3 per nm² at 3.44–3.65 Å", "structure": {"cell_A": [[3.476, 3.476, 0.0], [-6.952, 6.952, 0.0], [0.0, 0.0, 48.0]], "symbols": "Tb N Tb N Tb N Tb N Tb N Tb N Tb N Tb N Tb N Tb N Tb N Tb N Tb N Tb N Tb N Tb N Tb N Tb N Tb N Tb N Tb N Tb N Tb N Tb N Tb N Tb N Tb N Tb N Tb N Tb N Tb N Tb N Tb N Tb N Tb N Tb N Ti Ti O Ti Ti Ti Ti O O Ti Ti Ti Ti O Ti Ti Ti Ti O Ti Ti Ti Ti O O Ti Ti Ti Ti O Ti Ti Ti Ti O Ti Ti Ti Ti O O Ti Ti Ti Ti O Ti Ti", "substrate_atoms": 72, "positions_from_the_learned_potential_A": [[-0.0, 6.95, 7.34], [-1.74, 5.21, 7.37], [-1.73, 5.21, 9.71], [-0.01, 6.95, 9.69], [-0.0, 6.95, 12.15], [-1.74, 5.21, 12.15], [-1.74, 5.21, 14.61], [-3.48, 6.95, 14.61], [-3.48, 3.48, 17.07], [-1.74, 5.21, 17.07], [-1.74, 5.21, 19.53], [-0.0, 3.48, 19.53], [-3.48, 3.48, 21.98], [-1.74, 5.21, 21.98], [-1.73, 5.21, 24.38], [-0.01, 6.95, 24.43], [-0.01, 6.93, 26.78], [-1.73, 5.21, 26.91], [-3.48, 6.95, 7.34], [-1.74, 8.69, 7.37], [-5.21, 5.21, 9.71], [-3.48, 6.95, 9.69], [-3.48, 6.95, 12.15], [-1.74, 8.69, 12.15], [-1.74, 8.69, 14.61], [3.48, 3.48, 14.61], [-3.48, 6.95, 17.07], [-1.74, 8.69, 17.07], [-1.74, 8.69, 19.53], [-0.0, 6.95, 19.53], [-3.48, 6.95, 21.98], [-1.74, 8.69, 21.98], [-5.21, 5.22, 24.38], [-3.47, 6.95, 24.43], [-3.46, 6.98, 26.78], [-1.74, 8.68, 26.91], [-3.48, 10.43, 7.34], [1.73, 1.73, 7.37], [-5.21, 8.69, 9.71], [3.47, 3.47, 9.69], [3.48, 3.48, 12.15], [-5.21, 8.69, 12.15], [1.74, 1.74, 14.61], [-0.0, 3.48, 14.61], [0.0, 0.0, 17.07], [1.74, 1.74, 17.07], [1.74, 1.74, 19.53], [-3.48, 6.95, 19.53], [0.0, 0.0, 21.98], [1.74, 1.74, 21.98], [-5.22, 8.68, 24.4], [3.47, 3.47, 24.46], [3.42, 3.43, 26.84], [-5.22, 8.6, 26.88], [-0.0, 3.47, 7.34], [1.73, 5.21, 7.37], [-1.73, 1.74, 9.71], [-0.01, 3.47, 9.69], [-0.0, 3.48, 12.15], [1.74, 5.21, 12.15], [-1.74, 1.74, 14.61], [-0.0, 6.95, 14.61], [0.0, 3.48, 17.07], [1.74, 5.21, 17.07], [1.74, 5.21, 19.53], [3.48, 3.48, 19.53], [0.0, 3.48, 21.98], [1.74, 5.21, 21.98], [-1.72, 1.75, 24.4], [0.0, 3.49, 24.46], [0.06, 3.52, 26.84], [-1.73, 1.83, 26.88], [-1.56, 1.87, 40.66], [1.57, 1.6, 40.66], [-1.73, 6.95, 40.66], [-1.93, 5.03, 40.63], [-5.02, 5.41, 40.63], [-0.14, 6.63, 39.34], [-3.32, 7.27, 39.34], [0.0, 1.73, 39.34], [-3.47, 5.21, 39.27], [0.21, 3.8, 39.21], [-3.67, 10.1, 39.21], [-1.51, 2.06, 37.8], [-5.43, 8.36, 37.8], [1.74, 3.47, 37.74], [-1.96, 4.92, 37.76], [-4.98, 5.49, 37.76], [0.23, 3.79, 36.29], [-3.7, 10.1, 36.3], [-3.47, 5.21, 36.31], [-0.19, 6.61, 36.26], [-3.28, 7.29, 36.26], [-1.94, 4.88, 34.85], [-5.0, 5.54, 34.86], [1.74, 3.47, 34.83], [-1.73, 6.95, 34.81], [-1.52, 2.05, 34.78], [-5.42, 8.36, 34.78], [0.2, 3.81, 33.37], [-3.67, 10.09, 33.37], [0.0, 1.74, 33.32], [-0.22, 6.62, 33.34], [-3.25, 7.27, 33.34], [-1.51, 2.04, 31.86], [-5.43, 8.38, 31.86], [-1.73, 6.95, 31.89], [-1.94, 4.88, 31.83], [-5.0, 5.54, 31.83], [-0.18, 6.64, 30.42], [-3.29, 7.26, 30.42], [0.0, 1.74, 30.38], [-3.47, 5.21, 30.35], [0.16, 3.81, 30.31], [-3.62, 10.09, 30.31], [-1.55, 1.96, 28.89], [-5.4, 8.47, 28.9], [1.74, 3.48, 29.01], [-1.91, 5.09, 28.89], [-5.03, 5.34, 28.89]], "relaxed_positions_A": [[-0.0, 6.95, 7.34], [-1.74, 5.21, 7.37], [-1.73, 5.21, 9.71], [-0.01, 6.95, 9.69], [0.0, 6.95, 12.15], [-1.74, 5.21, 12.15], [-1.74, 5.21, 14.61], [-3.48, 6.95, 14.61], [-3.48, 3.48, 17.07], [-1.74, 5.21, 17.07], [-1.74, 5.21, 19.53], [0.0, 3.48, 19.53], [-3.48, 3.48, 21.98], [-1.74, 5.21, 21.98], [-1.73, 5.2, 24.39], [-0.0, 6.96, 24.45], [-0.01, 6.91, 26.8], [-1.75, 5.22, 26.94], [-3.48, 6.95, 7.34], [-1.74, 8.69, 7.37], [-5.21, 5.21, 9.71], [-3.48, 6.95, 9.69], [-3.48, 6.95, 12.15], [-1.74, 8.69, 12.15], [-1.74, 8.69, 14.61], [3.48, 3.48, 14.61], [-3.48, 6.95, 17.07], [-1.74, 8.69, 17.07], [-1.74, 8.69, 19.53], [0.0, 6.95, 19.53], [-3.48, 6.95, 21.98], [-1.74, 8.69, 21.98], [-5.22, 5.22, 24.39], [-3.47, 6.95, 24.45], [-3.46, 6.99, 26.8], [-1.72, 8.69, 26.94], [-3.48, 10.43, 7.34], [1.73, 1.73, 7.37], [-5.21, 8.69, 9.71], [3.47, 3.47, 9.69], [3.48, 3.48, 12.15], [-5.21, 8.69, 12.15], [1.74, 1.74, 14.61], [0.0, 3.48, 14.61], [0.0, 0.0, 17.07], [1.74, 1.74, 17.07], [1.74, 1.74, 19.53], [-3.48, 6.95, 19.53], [0.0, 0.0, 21.98], [1.74, 1.74, 21.98], [-5.23, 8.68, 24.42], [3.48, 3.47, 24.47], [3.41, 3.43, 26.88], [-5.22, 8.61, 26.9], [-0.0, 3.47, 7.34], [1.73, 5.21, 7.37], [-1.73, 1.74, 9.71], [-0.01, 3.47, 9.69], [0.0, 3.48, 12.15], [1.74, 5.21, 12.15], [-1.74, 1.74, 14.61], [0.0, 6.95, 14.61], [0.0, 3.48, 17.07], [1.74, 5.21, 17.07], [1.74, 5.21, 19.53], [3.48, 3.48, 19.53], [0.0, 3.48, 21.98], [1.74, 5.21, 21.98], [-1.72, 1.74, 24.42], [0.0, 3.48, 24.47], [0.07, 3.52, 26.88], [-1.73, 1.82, 26.9], [-1.56, 1.87, 40.71], [1.56, 1.6, 40.71], [-1.74, 6.95, 40.7], [-1.93, 5.03, 40.68], [-5.02, 5.41, 40.67], [-0.15, 6.63, 39.38], [-3.33, 7.27, 39.39], [-0.0, 1.74, 39.39], [-3.48, 5.21, 39.32], [0.2, 3.8, 39.25], [-3.68, 10.1, 39.26], [-1.52, 2.06, 37.85], [-5.44, 8.36, 37.85], [1.74, 3.47, 37.79], [-1.97, 4.93, 37.81], [-4.98, 5.5, 37.81], [0.22, 3.79, 36.34], [-3.7, 10.11, 36.34], [-3.48, 5.21, 36.35], [-0.19, 6.61, 36.31], [-3.28, 7.29, 36.31], [-1.95, 4.89, 34.9], [-5.0, 5.54, 34.91], [1.74, 3.47, 34.88], [-1.74, 6.95, 34.86], [-1.52, 2.06, 34.83], [-5.42, 8.37, 34.83], [0.19, 3.82, 33.41], [-3.67, 10.08, 33.41], [0.0, 1.74, 33.36], [-0.22, 6.64, 33.37], [-3.25, 7.26, 33.37], [-1.51, 2.03, 31.9], [-5.43, 8.39, 31.9], [-1.74, 6.95, 31.9], [-1.94, 4.88, 31.85], [-5.0, 5.54, 31.85], [-0.17, 6.63, 30.44], [-3.31, 7.28, 30.44], [0.0, 1.74, 30.41], [-3.47, 5.21, 30.39], [0.12, 3.81, 30.31], [-3.59, 10.09, 30.31], [-1.53, 1.94, 28.89], [-5.42, 8.49, 28.89], [1.74, 3.48, 29.07], [-1.95, 5.1, 28.9], [-5.0, 5.33, 28.9]], "largest_force_eV_per_A": 0.03}, "notes_on_the_results": {"warnings": ["The Fermi level has reached r²SCAN's own conduction band, whose carriers hold it back, so the barriers are less sure. The edges are read just behind the relaxed atoms.", "A negative barrier's size isn't reliable, since the edges were corrected after the charge had settled, and the k-mesh misses the band's extremum. It means that there is little or no barrier, and that the other is about the gap."]}, "run_times": ["structure search with the learned potential PET-MAD and D3 (120 atoms): 142 s on 16 vCPUs (AMD EPYC).", "r²SCAN+rVV10 potentials and edges of a bulk crystal in our DFT code (2 atoms): 4 s on 16 vCPUs (AMD EPYC).", "HSE06 band edges of a bulk crystal in our DFT code (2 atoms): 8 s on 16 vCPUs (AMD EPYC).", "r²SCAN+rVV10 relaxation of a slab in our DFT code, 3 runs (48 to 120 atoms): 69 to 297 s each on 16 vCPUs (AMD EPYC).", "r²SCAN+rVV10 single point of a slab in our DFT code, 3 runs (48 to 120 atoms): 49 to 382 s each on 16 vCPUs (AMD EPYC)."]}